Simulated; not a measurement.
{"material": "amorphous As₃₂Ge₂₂Se₃₈.₂Te₇.₈", "family": "chalcogenide glasses", "design": {"Ge": 22, "As": 32, "Sb": 0, "Si": 0, "Ga": 0, "chalcogens": {"Se": 83, "Te": 17}}, "nominal_atomic_percent": {"As": 32, "Ge": 22, "Se": 38.18, "Te": 7.82}, "method": "One small cell of this glass, which a learned potential quenched from the melt. r²SCAN-D3 in the DFT code relaxed the atoms without spin, in a cell whose volume the potential had set, and HSE06 was run on the result. A gap lies between a cell's highest filled and lowest empty levels at Γ. The gap without tail states leaves about four orbitals per hundred atoms out of each band. The formation energy is from the elements' crystals, with no correction. The quench is many orders of magnitude faster than any real melt's, and the glass has no hydrogen or pores, so a deposited film may be denser or lighter. This composition may crystallise or unmix when it is really melted. In tests r²SCAN-D3 lowered the potential's resting cells by 20 to 75 meV/atom, so the potential's structures are approximate.", "check_against_measurements": "None of these values has been checked against measurements.", "atoms_in_the_cell": {"As": 26, "Ge": 18, "Se": 31, "Te": 7}, "shows_crystalline_order": false, "formation_energy_ev_per_atom": -0.038, "r2scan_gap_ev": 0.759, "r2scan_gap_without_tail_states_ev": 1.334, "hse06_gap_ev": 1.128, "hse06_gap_without_tail_states_ev": 1.744, "relaxation": {"converged": true, "steps": 15, "energy_change_ev": -2.789, "largest_force_left_ev_per_angstrom": 0.055}, "structure_from_the_learned_potential": {"cubic_cell_side_angstrom": 13.478, "positions_angstrom": {"As": [[0.388, 7.213, 2.91], [5.781, 10.418, 4.608], [5.154, 8.497, 6.071], [8.103, 10.685, 5.72], [10.896, 8.719, 1.983], [2.095, 2.229, 10.62], [13.305, 5.868, 6.139], [11.417, 4.557, 7.118], [11.446, 2.46, 10.937], [5.891, 0.377, 5.607], [10.502, 5.772, 4.118], [8.459, 13.118, 5.933], [12.288, 3.288, 13.183], [12.905, 5.071, 3.822], [4.23, 12.023, 5.61], [4.346, 9.445, 2.347], [10.354, 6.318, 1.689], [9.184, 0.158, 8.383], [5.854, 8.825, 8.486], [5.311, 12.755, 7.737], [11.912, 2.115, 6.788], [10.875, 7.289, 11.866], [8.445, 9.167, 1.669], [2.729, 12.754, 12.902], [0.852, 0.339, 11.74], [2.811, 7.352, 5.72]], "Ge": [[1.348, 9.056, 8.088], [6.168, 10.144, 12.783], [3.726, 3.228, 2.203], [6.6, 1.752, 1.602], [3.158, 8.859, 11.867], [9.627, 0.748, 3.981], [9.679, 0.754, 0.248], [4.24, 2.274, 5.636], [12.776, 8.541, 10.912], [1.922, 10.444, 13.368], [4.806, 3.556, 12.015], [0.903, 2.262, 6.825], [6.992, 10.908, 7.883], [6.517, 3.043, 8.696], [12.056, 5.761, 13.352], [10.408, 5.749, 10.063], [4.15, 9.963, 9.903], [7.39, 5.954, 7.639]], "Se": [[0.695, 6.542, 0.61], [7.208, 0.928, 9.571], [10.731, 0.236, 11.667], [2.612, 4.308, 12.273], [1.496, 0.789, 8.575], [2.092, 10.279, 2.292], [8.074, 3.679, 7.053], [9.431, 7.1, 8.352], [1.656, 4.532, 6.961], [8.02, 2.438, 3.394], [8.539, 10.052, 12.9], [4.561, 0.878, 2.329], [8.033, 6.827, 1.194], [7.369, 0.53, 13.223], [2.686, 6.624, 3.411], [4.913, 4.022, 4.241], [4.293, 3.16, 7.852], [5.417, 11.301, 1.261], [5.459, 11.616, 11.037], [6.236, 4.695, 10.464], [2.319, 11.102, 8.958], [11.66, 1.987, 4.42], [4.337, 1.398, 11.114], [5.213, 7.943, 12.691], [9.388, 3.729, 10.818], [12.503, 4.957, 9.247], [1.616, 9.386, 5.656], [5.874, 3.926, 0.723], [8.869, 11.417, 9.25], [10.296, 2.953, 0.983], [2.073, 1.477, 4.909]], "Te": [[7.034, 6.968, 5.191], [1.042, 0.695, 0.838], [12.896, 10.486, 12.663], [10.229, 12.504, 2.13], [10.861, 8.326, 4.565], [1.574, 7.21, 10.551], [12.229, 9.34, 8.519]]}}, "structure_relaxed_by_dft": {"cubic_cell_side_angstrom": 13.478, "positions_angstrom": {"As": [[0.352, 7.222, 3.05], [5.11, 10.394, 4.63], [4.909, 8.328, 5.964], [7.613, 10.613, 5.236], [10.812, 8.686, 2.154], [1.909, 2.088, 10.764], [13.371, 5.856, 6.09], [11.391, 4.736, 7.012], [11.589, 2.622, 10.967], [5.672, 0.283, 5.301], [10.715, 5.329, 3.919], [9.197, 12.603, 5.869], [12.554, 3.308, 13.202], [13.178, 4.955, 3.79], [3.76, 12.228, 5.537], [4.571, 9.331, 2.313], [10.694, 6.237, 1.603], [9.265, 0.008, 8.203], [5.69, 8.835, 8.268], [5.13, 12.856, 7.535], [11.891, 2.311, 6.91], [10.904, 7.357, 11.916], [8.36, 8.708, 1.538], [2.923, 12.717, 12.991], [0.941, 13.458, 11.736], [2.415, 7.618, 5.886]], "Ge": [[1.179, 9.155, 8.111], [6.165, 10.016, 12.792], [3.721, 3.387, 2.176], [6.601, 1.809, 1.66], [3.078, 8.706, 11.722], [9.637, 0.732, 4.11], [9.835, 0.899, 0.333], [4.307, 2.328, 5.578], [12.801, 8.596, 10.909], [2.002, 10.43, 13.195], [4.838, 3.712, 11.928], [0.914, 2.498, 6.972], [6.744, 10.956, 7.528], [6.606, 2.953, 8.597], [12.353, 5.802, 13.16], [10.22, 5.776, 10.171], [4.035, 9.907, 9.804], [7.129, 5.998, 7.527]], "Se": [[0.796, 6.767, 0.719], [7.211, 0.787, 9.342], [10.857, 0.444, 11.73], [3.056, 4.982, 12.574], [1.519, 0.937, 8.678], [2.245, 9.89, 2.068], [8.158, 3.752, 7.048], [8.935, 7.161, 8.796], [1.66, 4.732, 7.227], [8.126, 2.463, 3.402], [8.522, 9.68, 12.803], [4.524, 0.953, 2.256], [8.409, 6.316, 1.029], [7.532, 0.682, 13.288], [2.619, 6.646, 3.66], [5.008, 4.131, 4.247], [4.357, 3.087, 7.851], [5.668, 11.224, 1.307], [5.497, 11.407, 10.999], [6.417, 4.628, 10.362], [2.226, 11.194, 9.088], [11.676, 2.01, 4.541], [4.246, 1.541, 11.199], [5.031, 7.901, 12.906], [9.409, 3.674, 10.983], [12.31, 5.186, 9.164], [1.357, 9.704, 5.627], [5.882, 3.933, 0.737], [8.709, 11.258, 8.897], [10.598, 3.064, 1.122], [2.006, 1.694, 5.016]], "Te": [[7.446, 7.536, 5.131], [1.042, 0.452, 0.816], [12.902, 10.356, 12.879], [10.454, 12.649, 2.167], [10.512, 7.875, 4.753], [1.415, 6.854, 10.904], [12.117, 9.724, 8.682]]}}, "run_times": ["a learned potential's quench at 0.5 K/ps in LAMMPS, 4 melts to a run, 4 runs (399 to 401 atoms): 4,520 to 7,712 s each on 4 vCPUs (AMD EPYC, Intel Xeon).", "a learned potential's quench of 6 small cells in LAMMPS (81 atoms): 236 s on 4 vCPUs (AMD EPYC).", "r²SCAN-D3 relaxation, 6 runs (81 to 82 atoms): 209 to 1,228 s each on 16 vCPUs (AMD EPYC, Intel Xeon).", "r²SCAN-D3 single point, 6 runs (81 to 82 atoms): 9 to 51 s each on 16 vCPUs (AMD EPYC, Intel Xeon).", "HSE06 single point, 6 runs (81 to 82 atoms): 29 to 88 s each on 16 vCPUs (AMD EPYC, Intel Xeon)."]}